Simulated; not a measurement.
{"material": "amorphous Si₅₆Mg₄₄ oxynitride with 30% N", "family": "silicate, aluminate and oxynitride glasses", "design": {"Al": 0, "Mg": 44, "Sr": 0, "La": 0, "Y": 0, "Sc": 0, "Ta": 0, "Ti": 0, "nitrogen": 30}, "nominal_atomic_percent": {"Si": 23.76, "Mg": 18.67, "O": 40.3, "N": 17.27}, "method": "One small cell of this glass, which a learned potential quenched from the melt. r²SCAN in the DFT code relaxed the atoms without spin, in a cell whose volume the potential had set, and HSE06 was run on the result. A gap lies between a cell's highest filled and lowest empty levels at Γ, so tail and defect states count. The formation energy is from the elements' crystals and O₂ and N₂ molecules, with no correction. The quench is many orders of magnitude faster than any real melt's, and the glass has no hydrogen or pores, so a deposited film may be denser or lighter. This composition may crystallise, unmix or lose nitrogen when it is really melted.", "check_against_measurements": "None of these values has been checked against measurements.", "atoms_in_the_cell": {"Mg": 15, "N": 14, "O": 32, "Si": 19}, "shows_crystalline_order": false, "formation_energy_ev_per_atom": -2.317, "r2scan_gap_ev": 3.703, "hse06_gap_ev": 4.616, "relaxation": {"converged": true, "steps": 8, "energy_change_ev": -0.102, "largest_force_left_ev_per_angstrom": 0.038}, "structure_from_the_learned_potential": {"cubic_cell_side_angstrom": 9.866, "positions_angstrom": {"Mg": [[8.159, 0.742, 1.355], [2.262, 4.856, 3.529], [3.381, 0.012, 9.239], [3.174, 3.929, 9.589], [5.032, 1.794, 5.699], [6.446, 9.836, 3.735], [5.229, 5.222, 4.6], [8.02, 5.091, 5.431], [5.614, 2.212, 1.181], [8.59, 0.712, 6.475], [5.44, 7.814, 7.43], [8.746, 4.796, 2.737], [0.448, 9.092, 9.313], [0.731, 5.766, 7.907], [6.91, 7.215, 2.595]], "N": [[1.086, 6.956, 9.605], [8.628, 3.34, 4.344], [5.997, 6.269, 1.05], [4.245, 7.645, 5.765], [0.618, 8.402, 2.088], [3.106, 8.547, 0.859], [3.515, 7.918, 8.278], [6.552, 9.694, 7.797], [9.167, 8.798, 7.407], [0.489, 1.753, 5.99], [1.63, 1.047, 8.512], [7.213, 1.859, 9.733], [0.012, 0.953, 3.293], [7.191, 4.581, 8.921]], "O": [[4.413, 4.261, 7.887], [1.307, 2.993, 3.386], [4.743, 1.311, 9.385], [3.2, 4.661, 5.386], [7.973, 8.968, 2.811], [1.759, 2.914, 0.767], [6.314, 5.119, 6.406], [6.79, 1.665, 2.677], [0.18, 1.201, 0.824], [9.511, 3.082, 8.835], [4.66, 0.293, 4.612], [6.137, 2.514, 7.372], [5.485, 8.173, 3.389], [3.179, 2.295, 6.562], [8.586, 6.433, 0.896], [5.778, 3.23, 4.52], [1.966, 4.28, 7.889], [3.415, 5.816, 0.357], [7.267, 1.15, 5.11], [0.705, 5.69, 2.41], [9.63, 8.429, 4.791], [4.06, 5.48, 2.963], [9.217, 6.2, 6.46], [4.647, 3.808, 1.039], [2.471, 9.652, 6.39], [8.49, 3.609, 1.32], [1.489, 7.286, 6.563], [2.803, 8.445, 3.647], [7.333, 5.765, 3.772], [8.402, 9.132, 0.02], [7.083, 7.226, 8.592], [2.436, 0.774, 2.193]], "Si": [[0.34, 6.832, 1.294], [6.162, 1.283, 8.57], [4.275, 8.587, 4.367], [8.085, 3.29, 9.693], [7.159, 2.483, 4.105], [2.294, 8.986, 2.211], [7.806, 8.744, 8.455], [3.125, 3.959, 6.809], [0.82, 2.153, 9.482], [9.772, 7.72, 6.252], [2.814, 7.271, 9.698], [6.059, 4.175, 7.666], [4.648, 5.393, 1.455], [9.516, 9.136, 3.315], [1.174, 1.792, 2.152], [0.114, 2.268, 4.435], [1.853, 1.233, 6.811], [7.202, 6.088, 9.824], [2.924, 8.097, 6.702]]}}, "structure_relaxed_by_dft": {"cubic_cell_side_angstrom": 9.866, "positions_angstrom": {"Mg": [[8.154, 0.684, 1.336], [2.284, 4.866, 3.498], [3.369, 0.031, 9.368], [3.208, 3.923, 9.585], [5.037, 1.811, 5.666], [6.447, 9.818, 3.741], [5.28, 5.21, 4.55], [8.017, 5.073, 5.434], [5.661, 2.247, 1.187], [8.569, 0.697, 6.469], [5.397, 7.892, 7.478], [8.743, 4.811, 2.773], [0.46, 9.057, 9.196], [0.72, 5.725, 7.928], [6.899, 7.213, 2.603]], "N": [[1.089, 6.974, 9.597], [8.639, 3.329, 4.329], [5.988, 6.306, 1.043], [4.244, 7.683, 5.798], [0.631, 8.386, 2.085], [3.176, 8.487, 0.934], [3.465, 7.973, 8.307], [6.57, 9.713, 7.782], [9.16, 8.767, 7.363], [0.466, 1.778, 6.021], [1.568, 1.022, 8.549], [7.242, 1.862, 9.72], [0.049, 0.903, 3.353], [7.167, 4.591, 8.912]], "O": [[4.413, 4.264, 7.866], [1.303, 2.976, 3.383], [4.753, 1.332, 9.368], [3.189, 4.634, 5.375], [7.979, 8.961, 2.789], [1.819, 2.915, 0.755], [6.309, 5.098, 6.369], [6.831, 1.633, 2.66], [0.126, 1.33, 0.891], [9.526, 3.159, 8.882], [4.662, 0.31, 4.597], [6.145, 2.517, 7.352], [5.484, 8.157, 3.43], [3.171, 2.279, 6.59], [8.579, 6.472, 0.884], [5.809, 3.22, 4.473], [1.977, 4.261, 7.898], [3.399, 5.806, 0.35], [7.272, 1.135, 5.101], [0.695, 5.684, 2.396], [9.6, 8.319, 4.753], [4.078, 5.479, 2.938], [9.225, 6.15, 6.476], [4.693, 3.831, 1.006], [2.426, 9.658, 6.391], [8.361, 3.719, 1.332], [1.488, 7.264, 6.554], [2.79, 8.473, 3.695], [7.328, 5.777, 3.789], [8.452, 9.149, 9.833], [7.076, 7.24, 8.57], [2.439, 0.746, 2.149]], "Si": [[0.329, 6.83, 1.276], [6.178, 1.296, 8.562], [4.271, 8.603, 4.39], [8.071, 3.323, 9.71], [7.186, 2.452, 4.087], [2.298, 8.949, 2.234], [7.813, 8.741, 8.425], [3.122, 3.947, 6.805], [0.819, 2.195, 9.516], [9.768, 7.669, 6.232], [2.811, 7.279, 9.722], [6.062, 4.179, 7.643], [4.651, 5.409, 1.425], [9.52, 9.096, 3.311], [1.175, 1.759, 2.184], [0.117, 2.249, 4.447], [1.822, 1.229, 6.845], [7.197, 6.105, 9.819], [2.902, 8.111, 6.716]]}}, "run_times": ["a learned potential's quench at 7 K/ps in LAMMPS, 4 melts to a run, 4 runs (396 to 403 atoms): 3,440 to 5,060 s each on 4 vCPUs (AMD EPYC, Intel Xeon).", "a learned potential's quench of 6 small cells in LAMMPS (80 atoms): 235 s on 4 vCPUs (AMD EPYC).", "r²SCAN relaxation, 6 runs (80 to 83 atoms): 13 to 58 s each on 16 vCPUs (AMD EPYC, Intel Xeon).", "r²SCAN single point, 6 runs (80 to 83 atoms): 5 to 10 s each on 16 vCPUs (AMD EPYC, Intel Xeon).", "HSE06 single point, 6 runs (80 to 83 atoms): 14 to 28 s each on 16 vCPUs (AMD EPYC, Intel Xeon)."]}